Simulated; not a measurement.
{"subject": "Diffusion of C in place of Si, with one Si vacancy, along the (112)[1-10] symmetric tilt boundary of WSi2 (C11b)", "series": ["Vacancies, alone or with a guest, diffusing along the (112)[1-10] symmetric tilt boundary of WSi2 (C11b), in which the moving element changes", "Diffusion of C in place of Si, with one Si vacancy, along grain boundaries of WSi2 (C11b), in which the boundary changes"], "method": "Plane-wave PAW r²SCAN, at a cutoff of 390 eV, with no spin–orbit coupling, zero-point energy, tunnelling or entropy. The periodic cell has 168 sites and one defect, 9.1 Å from its images. Its size is fixed, as are the atoms at its second boundary, 14.1 Å away. The perfect crystal's cell has 81 sites, and meshes that are about as dense. A learned potential proposed the defect's forms and the hops between them, some of several atoms at once, within about 4.5 Å of the boundary. An optimiser of ours then relaxed on r²SCAN's forces the forms that might be lowest, and the forms and saddles of the lowest routes, aiming at 0.03 eV/Å, on 5 k-points and with a Gaussian smearing of 0.25 eV. Those runs had no spin. It passed by those of the host's hops that the potential, corrected by the case's DFT results, put about 0.3 eV or more under their route's top. Hops in which atoms pass from site to site in a ring round the cell, or that take an antisite about half its width from the rest of the defect, were left out. Each relaxed hop was traced from end to end, in steps that move no atom by more than about 1 Å, so a short one may have no points but its ends and its top. No frequencies were calculated. Each energy is a single point on 24 k-points, with a search for lower electronic states, extrapolated from a smearing of 0.15 eV. There the program solves a few k-points and interpolates to the rest, and the search's trials take a coarser mesh. The other methods are such single points on r²SCAN's deciding structures, on 24 k-points, scaled to their own volume of WSi2: PBEsol (390 eV, lengths × 0.9988) and RPBE (390 eV, lengths × 1.011). Lengths, charges and moments are r²SCAN's. A route is a chain of hops that carries C on without end, at least partly along the named direction, and its migration barrier is its highest point over that defect's lowest form. A guest and its vacancy or extra atom travel together, within about half the cell's width, so routes on which they part are left out. Of the host's atoms only Si was sent from site to site, so forms and routes with antisites weren't sought, though any that turned up count. They could raise or lower the barrier. Each migration barrier counts from the lowest state in its own cell, so where the boundary binds the mover it can have a higher one than the crystal and still carry more.", "known_errors": "In random cases without a gap, a second search, twice as hard and on another potential, changed the easiest direction's value by 0.03 eV on average (2% of the mean value), and by over 0.1 eV in 4 of 32, and the other direction's by 0.02 eV on average (1% of the mean value), and by over 0.1 eV in 3 of 32. In tests, mostly of metals' grain boundaries, a new search in a cell of about twice the area changed the easiest direction's value by 0.15 eV on average (8% of the mean value), and by over 0.1 eV in 7 of 12, and the other direction's by 0.13 eV on average (6% of the mean value), and by over 0.1 eV in 3 of 11. One ordered boundary or interface at 0 K isn't a real one, which is more disordered and has many routes. In MoSi2 and WSi2 a defect's energy can converge slowly with the cell's size. So a weak binding's sign may differ at a lower coverage. For Si sites at this twin the two cells' errors mostly cancel, so the perfect crystal's usual cell is kept. ", "lab_check": "Too few measurements could be compared to pass or fail our migration barriers in conducting compounds. The mean error of r²SCAN was 1.56 eV for 3 loosely measured activation energies of guests in films of TiN (205% of their size, with all of ours too high). Such measurements disagree widely, and a film may have open gaps between its grains.", "clean_boundary": {"method": "r²SCAN", "crystal": "C11b", "disorientation_deg": 60.27, "energy_J_m2": 1.663, "excess_volume_A": 0.39, "work_of_separation_J_m2": 3.43, "roomiest_hole_radius_A": 2.3, "roomiest_hole_radius_in_the_bulk_A": 1.74, "repeat_in_coincidence_cells": 1, "found_by": "A search of 8,055 trials on interatomic potentials, ranked by the learned PET-MAD, varied the grains' slide, the boundary's number of atoms and its repeat, at the crystal's composition. r²SCAN relaxed the lowest candidates, and this is the lowest of those that ended soundly, or the simplest that ties with it. Another form lies within 3% of its energy."}, "in_the_perfect_crystal": [{"defect": "C in place of Si, with one Si vacancy", "searched": {"PET-MAD": {"starts": 42, "forms": 17, "paths": 288}, "r²SCAN": {"forms": 5, "paths": 4, "further_tops_looked_at": 19}}, "forms": [{"form": "A", "C": {"neighbours_A": {"W": [2.21, 2.21, 2.21, 2.21]}, "next_atom_beyond_those_A": 3.35, "Voronoi_volume_A3": 15.2, "from_the_nearest_Si_site_A": 1.29, "Bader_charge_e": -1.15}, "emptiest_Si_site_before_it_was_emptied": {"neighbours_A": {"Si": [2.58, 2.63, 2.63, 2.63, 2.63, 3.21, 3.21, 3.21, 3.21], "W": [2.61, 2.61, 2.61, 2.61, 2.61]}, "next_atom_beyond_those_A": 4.12, "Voronoi_volume_A3": 13.4}, "nearest_atom_to_that_site_now_A": 1.29, "C_to_that_A": 1.29, "over_the_lowest_form_eV": {"r²SCAN": 0.0}}, {"form": "B", "C": {"neighbours_A": {"Si": [1.87, 1.87]}, "next_atom_beyond_those_A": 2.41, "Voronoi_volume_A3": 14.2, "from_the_nearest_Si_site_A": 1.69, "Bader_charge_e": -2.07}, "emptiest_Si_site_before_it_was_emptied": {"neighbours_A": {"Si": [2.58, 2.63, 2.63, 2.63, 2.63, 3.21, 3.21, 3.21, 3.21], "W": [2.61, 2.61, 2.61, 2.61, 2.61]}, "next_atom_beyond_those_A": 4.12, "Voronoi_volume_A3": 13.4}, "nearest_atom_to_that_site_now_A": 1.7, "C_to_that_A": 1.7, "over_the_lowest_form_eV": {"r²SCAN": 0.49}}, {"form": "C", "C": {"neighbours_A": {"Si": [1.93, 1.93]}, "next_atom_beyond_those_A": 2.43, "Voronoi_volume_A3": 14.5, "from_the_nearest_Si_site_A": 1.65, "Bader_charge_e": -1.95}, "emptiest_Si_site_before_it_was_emptied": {"neighbours_A": {"Si": [2.58, 2.63, 2.63, 2.63, 2.63, 3.21, 3.21, 3.21, 3.21], "W": [2.61, 2.61, 2.61, 2.61, 2.61]}, "next_atom_beyond_those_A": 4.12, "Voronoi_volume_A3": 13.4}, "nearest_atom_to_that_site_now_A": 1.65, "C_to_that_A": 1.65, "over_the_lowest_form_eV": {"r²SCAN": 0.6}}, {"form": "D", "C": {"neighbours_A": {"Si": [2.17], "W": [2.32, 2.37, 2.38, 2.38]}, "next_atom_beyond_those_A": 2.79, "Voronoi_volume_A3": 13.5, "from_the_nearest_Si_site_A": 0.46, "Bader_charge_e": -1.24}, "emptiest_Si_site_before_it_was_emptied": {"neighbours_A": {"Si": [2.58, 2.63, 2.63, 2.63, 2.63, 3.21, 3.21, 3.21, 3.21], "W": [2.61, 2.61, 2.61, 2.61, 2.61]}, "next_atom_beyond_those_A": 4.12, "Voronoi_volume_A3": 13.4}, "nearest_atom_to_that_site_now_A": 2.45, "C_to_that_A": 2.87, "over_the_lowest_form_eV": {"r²SCAN": 1.43}}], "main_hops": [{"hop": 1, "between_forms": ["D", "C"], "atoms_that_move_A": [["C", 1.87]], "C_at_the_top": {"neighbours_A": {"W": [2.2, 2.52, 2.54, 2.74, 2.86], "Si": [2.48, 2.6, 2.62, 2.93, 2.94, 2.95]}, "next_atom_beyond_those_A": 3.41, "Voronoi_volume_A3": 14.3, "Bader_charge_e": -1.01}, "top_over_its_two_ends_eV": {"r²SCAN": [0.07, 0.91]}, "top_over_the_lowest_form_eV": {"r²SCAN": 1.51}}, {"hop": 2, "between_forms": ["C", "B"], "atoms_that_move_A": [["Si", 2.72]], "Si_at_the_top": {"neighbours_A": {"C": [1.92], "Si": [2.29, 2.41], "W": [2.4, 2.42, 2.59]}, "next_atom_beyond_those_A": 3.1, "Voronoi_volume_A3": 13.7, "Bader_charge_e": 0.47}, "top_over_its_two_ends_eV": {"r²SCAN": [1.13, 1.24]}, "top_over_the_lowest_form_eV": {"r²SCAN": 1.73}}], "lowest_route_in_any_direction": {"hops_in_a_repeat": 8, "repeat_A": 4.54, "highest_hop": 2, "migration_barrier_eV": {"r²SCAN": 1.73, "PBEsol": 1.92, "RPBE": 1.78}}}], "at_the_boundary": [{"defect": "C in place of Si, with one Si vacancy", "searched": {"PET-MAD": {"starts": 96, "forms": 117, "paths": 1207}, "r²SCAN": {"forms": 27, "paths": 22, "further_tops_looked_at": 51}}, "forms": [{"form": "A", "C": {"height_A": 0.0, "neighbours_A": {"Si": [2.0], "W": [2.16, 2.16, 2.24, 2.25]}, "next_atom_beyond_those_A": 3.38, "Voronoi_volume_A3": 12.3, "from_the_nearest_Si_site_A": 1.74}, "emptiest_Si_site_before_it_was_emptied": {"height_A": 1.12, "neighbours_A": {"Si": [2.24, 2.44, 2.61, 2.61, 3.0, 3.0], "W": [2.46, 2.56, 2.73, 2.73]}, "next_atom_beyond_those_A": 3.58, "Voronoi_volume_A3": 14.0}, "nearest_atom_to_that_site_now_A": 1.3, "C_to_that_A": 1.74, "host_atoms_well_off_their_sites": 2, "over_the_lowest_form_eV": {"r²SCAN": 0.0}}, {"form": "B", "C": {"height_A": 0.0, "neighbours_A": {"Si": [2.0], "W": [2.07, 2.08, 2.3, 2.3]}, "next_atom_beyond_those_A": 3.36, "Voronoi_volume_A3": 12.2, "from_the_nearest_Si_site_A": 1.66}, "emptiest_Si_site_before_it_was_emptied": {"height_A": 1.12, "neighbours_A": {"Si": [2.24, 2.44, 2.61, 2.61, 3.0, 3.0], "W": [2.46, 2.56, 2.73, 2.73]}, "next_atom_beyond_those_A": 3.58, "Voronoi_volume_A3": 14.0}, "nearest_atom_to_that_site_now_A": 1.36, "C_to_that_A": 1.66, "host_atoms_well_off_their_sites": 2, "over_the_lowest_form_eV": {"r²SCAN": 0.02}}, {"form": "C", "C": {"height_A": 0.01, "neighbours_A": {"Si": [1.99], "W": [2.15, 2.15, 2.2, 2.25]}, "next_atom_beyond_those_A": 3.36, "Voronoi_volume_A3": 12.1, "from_the_nearest_Si_site_A": 1.65}, "emptiest_Si_site_before_it_was_emptied": {"height_A": 1.12, "neighbours_A": {"Si": [2.24, 2.44, 2.61, 2.61, 3.0, 3.0], "W": [2.46, 2.56, 2.73, 2.73]}, "next_atom_beyond_those_A": 3.58, "Voronoi_volume_A3": 14.0}, "nearest_atom_to_that_site_now_A": 1.56, "C_to_that_A": 3.48, "host_atoms_well_off_their_sites": 1, "over_the_lowest_form_eV": {"r²SCAN": 0.06}}, {"form": "D", "C": {"height_A": 0.0, "neighbours_A": {"Si": [1.98], "W": [2.15, 2.15, 2.23, 2.23]}, "next_atom_beyond_those_A": 3.25, "Voronoi_volume_A3": 12.0, "from_the_nearest_Si_site_A": 1.64}, "emptiest_Si_site_before_it_was_emptied": {"height_A": 1.12, "neighbours_A": {"Si": [2.24, 2.44, 2.61, 2.61, 3.0, 3.0], "W": [2.46, 2.56, 2.73, 2.73]}, "next_atom_beyond_those_A": 3.58, "Voronoi_volume_A3": 14.0}, "nearest_atom_to_that_site_now_A": 1.37, "C_to_that_A": 1.64, "host_atoms_well_off_their_sites": 2, "over_the_lowest_form_eV": {"r²SCAN": 0.08}}, {"form": "E", "C": {"height_A": 1.1, "neighbours_A": {"Si": [1.87, 2.11, 2.29], "W": [2.36, 2.38, 2.46]}, "next_atom_beyond_those_A": 2.71, "Voronoi_volume_A3": 11.3, "from_the_nearest_Si_site_A": 0.51}, "emptiest_Si_site_before_it_was_emptied": {"height_A": 1.12, "neighbours_A": {"Si": [2.24, 2.44, 2.61, 2.61, 3.0, 3.0], "W": [2.46, 2.56, 2.73, 2.73]}, "next_atom_beyond_those_A": 3.58, "Voronoi_volume_A3": 14.0}, "nearest_atom_to_that_site_now_A": 1.56, "C_to_that_A": 4.5, "over_the_lowest_form_eV": {"r²SCAN": 1.82}}, {"form": "F", "C": {"height_A": 2.03, "neighbours_A": {"Si": [1.95, 1.97, 1.99]}, "next_atom_beyond_those_A": 2.44, "Voronoi_volume_A3": 11.1, "from_the_nearest_Si_site_A": 1.5}, "emptiest_Si_site_before_it_was_emptied": {"height_A": 1.12, "neighbours_A": {"Si": [2.24, 2.44, 2.61, 2.61, 3.0, 3.0], "W": [2.46, 2.56, 2.73, 2.73]}, "next_atom_beyond_those_A": 3.58, "Voronoi_volume_A3": 14.0}, "nearest_atom_to_that_site_now_A": 1.69, "C_to_that_A": 3.48, "over_the_lowest_form_eV": {"r²SCAN": 2.86}}, {"form": "G", "C": {"height_A": 1.79, "neighbours_A": {"Si": [1.92, 1.93], "W": [2.16, 2.31, 2.36, 2.43]}, "next_atom_beyond_those_A": 3.19, "Voronoi_volume_A3": 11.5, "from_the_nearest_Si_site_A": 0.82}, "emptiest_Si_site_before_it_was_emptied": {"height_A": 1.12, "neighbours_A": {"Si": [2.24, 2.44, 2.61, 2.61, 3.0, 3.0], "W": [2.46, 2.56, 2.73, 2.73]}, "next_atom_beyond_those_A": 3.58, "Voronoi_volume_A3": 14.0}, "nearest_atom_to_that_site_now_A": 1.72, "C_to_that_A": 3.0, "host_atoms_well_off_their_sites": 1, "over_the_lowest_form_eV": {"r²SCAN": 3.42}}, {"form": "H", "C": {"height_A": 1.83, "neighbours_A": {"Si": [1.95], "W": [2.16, 2.3, 2.33, 2.33]}, "next_atom_beyond_those_A": 2.97, "Voronoi_volume_A3": 13.3, "from_the_nearest_Si_site_A": 0.82}, "emptiest_Si_site_before_it_was_emptied": {"height_A": 1.12, "neighbours_A": {"Si": [2.24, 2.44, 2.61, 2.61, 3.0, 3.0], "W": [2.46, 2.56, 2.73, 2.73]}, "next_atom_beyond_those_A": 3.58, "Voronoi_volume_A3": 14.0}, "nearest_atom_to_that_site_now_A": 1.64, "C_to_that_A": 3.03, "over_the_lowest_form_eV": {"r²SCAN": 3.43}}, {"form": "I", "C": {"height_A": 1.74, "neighbours_A": {"Si": [2.01, 2.01], "W": [2.24, 2.33, 2.38, 2.39]}, "next_atom_beyond_those_A": 2.99, "Voronoi_volume_A3": 11.5, "from_the_nearest_Si_site_A": 0.67}, "emptiest_Si_site_before_it_was_emptied": {"height_A": 1.34, "neighbours_A": {"W": [2.59, 2.64, 2.64, 2.66, 2.76], "Si": [2.6, 2.61, 2.61, 2.68, 2.74]}, "next_atom_beyond_those_A": 3.4, "Voronoi_volume_A3": 14.6}, "nearest_atom_to_that_site_now_A": 1.56, "C_to_that_A": 3.13, "host_atoms_well_off_their_sites": 2, "over_the_lowest_form_eV": {"r²SCAN": 3.65}}], "main_hops": [{"hop": 1, "between_forms": ["D", "E"], "atoms_that_move_A": [["C", 3.5], ["Si", 0.99]], "C_at_the_top": {"height_A": 0.54, "neighbours_A": {"Si": [1.86, 1.89]}, "next_atom_beyond_those_A": 2.18, "Voronoi_volume_A3": 12.3, "Bader_charge_e": -1.95}, "top_over_its_two_ends_eV": {"r²SCAN": [2.58, 0.85]}, "top_over_the_lowest_form_eV": {"r²SCAN": 2.66}}, {"hop": 2, "between_forms": ["F", "G"], "atoms_that_move_A": [["C", 2.08], ["Si", 1.06]], "C_at_the_top": {"height_A": 1.9, "neighbours_A": {"Si": [1.87], "W": [1.94]}, "next_atom_beyond_those_A": 2.26, "Voronoi_volume_A3": 12.2}, "top_over_its_two_ends_eV": {"r²SCAN": [0.82, 0.25]}, "top_over_the_lowest_form_eV": {"r²SCAN": 3.68}}, {"hop": 3, "between_forms": ["G", "one that isn't listed"], "atoms_that_move_A": [["Si", 1.33], ["Si", 1.25], ["Si", 1.02]], "Si_at_the_top": {"height_A": 0.38, "neighbours_A": {"C": [1.97], "Si": [2.28, 2.37], "W": [2.5, 2.54, 2.57]}, "next_atom_beyond_those_A": 3.0, "Voronoi_volume_A3": 14.1}, "top_over_the_lowest_form_eV": {"r²SCAN": 3.69}}, {"hop": 4, "between_forms": ["one that isn't listed", "I"], "atoms_that_move_A": [["Si", 1.64]], "Si_at_the_top": {"height_A": 1.24, "neighbours_A": {"Si": [2.33, 2.38, 2.53, 2.92], "W": [2.46, 2.46, 2.7]}, "next_atom_beyond_those_A": 3.11, "Voronoi_volume_A3": 15.6}, "top_over_the_lowest_form_eV": {"r²SCAN": 3.72}}, {"hop": 5, "between_forms": ["H", "I"], "atoms_that_move_A": [["Si", 1.42]], "Si_at_the_top": {"height_A": 0.51, "neighbours_A": {"Si": [2.43], "W": [2.47, 2.49, 2.63], "C": [2.49]}, "next_atom_beyond_those_A": 3.04, "Voronoi_volume_A3": 17.1}, "top_over_its_two_ends_eV": {"r²SCAN": [0.33, 0.1]}, "top_over_the_lowest_form_eV": {"r²SCAN": 3.75}}], "lowest_route_along_[1-10]": {"hops_in_a_repeat": 18, "repeat_A": {"[1-10]": 4.54, "[11-1]": 0.0}, "highest_hop": 5, "migration_barrier_eV": {"r²SCAN": 3.75, "PBEsol": 3.81, "RPBE": 3.5}}, "lowest_route_along_[11-1]": {"hops_in_a_repeat": 12, "repeat_A": {"[1-10]": 0.0, "[11-1]": 4.52}, "highest_hop": 1, "migration_barrier_eV": {"r²SCAN": 2.66, "PBEsol": 2.71, "RPBE": 2.54}}}], "result": {"in the perfect crystal": {"migration_barrier_eV": {"r²SCAN": 1.73, "PBEsol": 1.92, "RPBE": 1.78}}, "along [1-10]": {"migration_barrier_eV": {"r²SCAN": 3.75, "PBEsol": 3.81, "RPBE": 3.5}}, "along [11-1]": {"migration_barrier_eV": {"r²SCAN": 2.66, "PBEsol": 2.71, "RPBE": 2.54}}, "segregation_energy_eV_negative_if_bound": {"r²SCAN": -3.46, "PBEsol": -3.69, "RPBE": -3.24}, "easiest_top_over_the_lowest_state_in_the_perfect_crystal_eV": {"r²SCAN": -0.8, "PBEsol": -0.98, "RPBE": -0.7}, "easiest_direction_less_the_perfect_crystal_eV": {"r²SCAN": 0.93, "PBEsol": 0.79, "RPBE": 0.76}, "agreement": "The methods agree on the sign. In r²SCAN, PBEsol and RPBE the migration barrier is higher along the boundary. They span 0.17 eV, or 18% of the largest.", "with_the_segregation_energy_counted": {"about": "That difference plus the segregation energy is the change in the activation energy of the flux that this defect carries, while it's dilute and in equilibrium with the perfect crystal. A strongly bound one soon fills its sites, and then gains less. Another defect may carry more.", "easiest_direction_less_the_perfect_crystal_eV": {"r²SCAN": -2.53, "PBEsol": -2.9, "RPBE": -2.48}, "agreement": "The methods agree on the sign. In r²SCAN, PBEsol and RPBE that flux has a lower activation energy along the boundary. They span 0.42 eV, or 14% of the largest."}, "log10_rates": {"about": "The common logarithm of (kT/h) exp(−E/kT), per second, with that migration barrier as E. The prefactor is assumed, and entropies and correlation are left out, so it may be off by a few powers of ten. It's for a defect that is already there.", "at_100_C": {"easiest direction": {"r²SCAN": -23.0, "PBEsol": -23.7, "RPBE": -21.4, "spread": 2.3}, "perfect crystal": {"r²SCAN": -10.5, "PBEsol": -13.0, "RPBE": -11.2, "spread": 2.5}}, "at_400_C": {"easiest direction": {"r²SCAN": -6.8, "PBEsol": -7.1, "RPBE": -5.9, "spread": 1.2}, "perfect crystal": {"r²SCAN": 0.2, "PBEsol": -1.2, "RPBE": -0.2, "spread": 1.4}}}}, "structures": {"of": "C in place of Si, with one Si vacancy, at the boundary, relaxed in r²SCAN", "cell_A": [[9.0838, 0.0, 0.0], [4.5419, 9.0292, 0.0], [0.0, 0.0, 28.2656]], "boundary_at_z_A": 14.13, "symbols": "W W W W Si Si Si Si Si Si Si Si Si Si Si Si Si Si Si Si W W W W W W W W W W W W W W W W W W W W W W W W W W W W W W W W W W W W W W W W W W W W W W W W W W W W Si Si Si Si Si Si Si Si Si Si Si Si Si Si Si Si Si Si Si Si Si Si Si Si Si Si Si Si Si Si Si Si Si Si Si Si Si Si Si Si Si Si Si Si Si Si Si Si Si Si Si Si Si Si Si Si Si Si Si Si Si Si Si Si Si Si Si Si Si Si Si Si Si Si Si Si Si Si Si Si Si Si Si Si Si Si Si Si Si Si Si Si Si Si C", "lowest_form_A": [[1.14, 0.5, 0.0], [5.68, 0.5, 0.0], [5.68, 5.01, 0.0], [10.22, 5.01, 0.0], [3.41, 3.99, 1.12], [1.14, 2.72, 1.34], [1.14, 2.72, 26.92], [3.41, 3.99, 27.15], [7.95, 3.99, 1.12], [5.68, 2.72, 1.34], [5.68, 2.72, 26.92], [7.95, 3.99, 27.15], [7.95, 8.51, 1.12], [5.68, 7.23, 1.34], [5.68, 7.23, 26.92], [7.95, 8.51, 27.15], [12.49, 8.51, 1.12], [10.22, 7.23, 1.34], [10.22, 7.23, 26.92], [12.49, 8.51, 27.15], [3.4, 1.68, 2.24], [1.14, 2.81, 4.14], [3.4, 3.95, 6.16], [1.13, 0.57, 8.12], [3.41, 1.7, 10.1], [1.13, 2.82, 12.08], [3.51, 3.95, 14.13], [1.13, 2.82, 16.19], [3.41, 1.7, 18.17], [1.14, 0.57, 20.14], [3.4, 3.95, 22.11], [1.14, 2.81, 24.12], [3.41, 1.68, 26.03], [7.95, 1.68, 2.24], [5.68, 2.81, 4.13], [7.95, 3.95, 6.16], [5.68, 0.56, 8.08], [7.94, 1.7, 10.1], [5.68, 2.8, 11.95], [7.84, 3.95, 14.13], [5.68, 2.8, 16.31], [7.94, 1.7, 18.17], [5.68, 0.56, 20.19], [7.95, 3.95, 22.11], [5.68, 2.81, 24.13], [7.95, 1.68, 26.03], [7.95, 6.19, 2.23], [5.68, 7.32, 4.14], [7.95, 8.46, 6.16], [5.68, 5.08, 8.08], [7.94, 6.22, 10.1], [5.68, 7.33, 12.07], [7.82, 8.43, 14.13], [5.68, 7.33, 16.19], [7.94, 6.22, 18.16], [5.68, 5.08, 20.18], [7.95, 8.46, 22.11], [5.68, 7.32, 24.13], [7.95, 6.19, 26.03], [12.49, 6.19, 2.23], [10.22, 7.32, 4.14], [12.49, 8.46, 6.16], [10.22, 5.08, 8.13], [12.5, 6.22, 10.1], [10.22, 7.35, 12.02], [12.61, 8.43, 14.13], [10.22, 7.35, 16.25], [12.5, 6.22, 18.16], [10.22, 5.08, 20.14], [12.49, 8.46, 22.11], [10.22, 7.32, 24.12], [12.49, 6.19, 26.03], [1.14, 0.55, 2.8], [3.4, 3.94, 3.59], [3.4, 1.69, 4.8], [1.14, 0.55, 5.49], [1.14, 2.83, 6.8], [3.4, 1.69, 7.48], [3.4, 3.96, 8.8], [1.13, 2.81, 9.5], [1.13, 0.62, 10.86], [3.38, 3.96, 11.48], [3.39, 1.74, 12.8], [1.13, 1.19, 14.13], [3.39, 1.74, 15.46], [3.38, 3.97, 16.79], [1.14, 0.62, 17.41], [1.13, 2.81, 18.77], [3.4, 3.96, 19.47], [3.4, 1.69, 20.79], [1.14, 2.83, 21.47], [1.14, 0.55, 22.78], [3.4, 1.69, 23.46], [3.4, 3.94, 24.68], [1.14, 0.55, 25.46], [5.68, 0.54, 2.8], [7.95, 3.94, 3.59], [7.95, 1.69, 4.8], [5.68, 0.55, 5.47], [5.68, 2.83, 6.77], [7.95, 1.69, 7.48], [7.96, 3.96, 8.8], [5.68, 2.82, 9.43], [5.68, 0.54, 10.63], [7.97, 3.96, 11.48], [7.96, 1.74, 12.8], [5.67, 0.53, 13.03], [5.68, 0.53, 15.24], [7.96, 1.74, 15.46], [7.97, 3.97, 16.79], [5.68, 0.54, 17.64], [5.68, 2.82, 18.84], [7.96, 3.96, 19.47], [7.95, 1.69, 20.79], [5.68, 2.83, 21.49], [5.68, 0.55, 22.79], [7.95, 1.69, 23.46], [7.95, 3.94, 24.68], [5.68, 0.54, 25.47], [5.68, 5.06, 2.8], [7.95, 8.46, 3.59], [7.95, 6.2, 4.8], [5.68, 5.06, 5.48], [5.68, 7.34, 6.78], [7.95, 6.2, 7.48], [7.94, 8.48, 8.79], [5.68, 7.36, 9.46], [5.68, 5.1, 10.65], [7.92, 8.48, 11.46], [8.05, 6.2, 12.82], [5.68, 5.0, 13.02], [5.68, 5.01, 15.24], [8.05, 6.2, 15.44], [7.92, 8.48, 16.8], [5.68, 5.1, 17.61], [5.68, 7.36, 18.81], [7.94, 8.48, 19.47], [7.95, 6.2, 20.78], [5.68, 7.34, 21.48], [5.68, 5.07, 22.79], [7.95, 6.2, 23.46], [7.95, 8.46, 24.68], [5.68, 5.06, 25.47], [10.22, 5.06, 2.8], [12.49, 8.46, 3.59], [12.49, 6.2, 4.8], [10.22, 5.06, 5.49], [10.22, 7.34, 6.78], [12.49, 6.2, 7.48], [12.49, 8.48, 8.79], [10.22, 7.32, 9.46], [10.22, 5.08, 10.81], [12.52, 8.48, 11.46], [12.39, 6.2, 12.82], [10.22, 5.06, 14.11], [12.38, 6.2, 15.44], [12.52, 8.48, 16.8], [10.22, 5.08, 17.46], [10.22, 7.32, 18.8], [12.49, 8.48, 19.47], [12.49, 6.2, 20.78], [10.22, 7.34, 21.48], [10.22, 5.06, 22.78], [12.49, 6.2, 23.46], [12.49, 8.46, 24.68], [10.22, 5.06, 25.46], [1.13, -0.81, 14.13]], "top_of_the_easiest_route_A": [[1.14, 0.5, 0.0], [5.68, 0.5, 0.0], [5.68, 5.01, 0.0], [10.22, 5.01, 0.0], [3.41, 3.99, 1.12], [1.14, 2.72, 1.34], [1.14, 2.72, 26.92], [3.41, 3.99, 27.15], [7.95, 3.99, 1.12], [5.68, 2.72, 1.34], [5.68, 2.72, 26.92], [7.95, 3.99, 27.15], [7.95, 8.51, 1.12], [5.68, 7.23, 1.34], [5.68, 7.23, 26.92], [7.95, 8.51, 27.15], [12.49, 8.51, 1.12], [10.22, 7.23, 1.34], [10.22, 7.23, 26.92], [12.49, 8.51, 27.15], [3.4, 1.68, 2.23], [1.13, 2.81, 4.13], [3.4, 3.95, 6.15], [1.12, 0.57, 8.1], [3.39, 1.71, 10.08], [1.09, 2.77, 12.08], [3.5, 3.96, 14.16], [1.16, 2.83, 16.19], [3.42, 1.7, 18.18], [1.15, 0.57, 20.17], [3.41, 3.94, 22.12], [1.14, 2.81, 24.14], [3.41, 1.68, 26.04], [7.94, 1.68, 2.23], [5.67, 2.81, 4.12], [7.94, 3.95, 6.14], [5.67, 0.57, 8.06], [7.92, 1.71, 10.07], [5.64, 2.82, 11.94], [7.86, 3.94, 14.16], [5.69, 2.81, 16.34], [7.97, 1.69, 18.19], [5.69, 0.56, 20.2], [7.96, 3.94, 22.12], [5.68, 2.81, 24.14], [7.95, 1.68, 26.04], [7.94, 6.19, 2.23], [5.67, 7.33, 4.13], [7.94, 8.46, 6.15], [5.67, 5.08, 8.07], [7.94, 6.21, 10.08], [5.66, 7.29, 11.96], [8.11, 8.46, 14.16], [5.69, 7.35, 16.27], [7.96, 6.21, 18.18], [5.69, 5.08, 20.2], [7.96, 8.46, 22.12], [5.68, 7.32, 24.14], [7.95, 6.19, 26.04], [12.48, 6.19, 2.23], [10.21, 7.32, 4.13], [12.48, 8.46, 6.14], [10.2, 5.08, 8.11], [12.47, 6.22, 10.07], [10.21, 7.37, 11.97], [12.44, 8.54, 14.1], [10.25, 7.32, 16.26], [12.5, 6.2, 18.19], [10.23, 5.07, 20.16], [12.5, 8.46, 22.12], [10.22, 7.32, 24.14], [12.49, 6.19, 26.04], [1.13, 0.55, 2.8], [3.4, 3.94, 3.58], [3.4, 1.69, 4.79], [1.13, 0.55, 5.48], [1.13, 2.83, 6.78], [3.39, 1.69, 7.47], [3.38, 3.96, 8.79], [1.12, 2.82, 9.47], [1.13, 0.6, 10.82], [3.33, 3.98, 11.5], [3.4, 1.75, 12.81], [1.33, 0.38, 14.76], [3.42, 1.75, 15.46], [3.4, 3.97, 16.82], [1.15, 0.6, 17.45], [1.15, 2.82, 18.79], [3.41, 3.96, 19.49], [3.41, 1.68, 20.8], [1.14, 2.82, 21.48], [1.14, 0.55, 22.79], [3.41, 1.68, 23.47], [3.41, 3.94, 24.69], [1.14, 0.54, 25.47], [5.67, 0.54, 2.79], [7.94, 3.94, 3.58], [7.94, 1.69, 4.79], [5.67, 0.55, 5.46], [5.67, 2.83, 6.76], [7.94, 1.69, 7.46], [7.94, 3.97, 8.78], [5.66, 2.83, 9.42], [5.65, 0.53, 10.61], [7.96, 4.0, 11.48], [7.8, 1.74, 12.65], [5.65, 0.51, 13.01], [5.71, 0.49, 15.24], [7.91, 1.76, 15.55], [7.98, 3.98, 16.82], [5.69, 0.54, 17.65], [5.69, 2.82, 18.86], [7.97, 3.96, 19.49], [7.96, 1.68, 20.81], [5.69, 2.82, 21.5], [5.68, 0.54, 22.8], [7.96, 1.68, 23.47], [7.95, 3.94, 24.69], [5.68, 0.54, 25.48], [5.67, 5.06, 2.79], [7.94, 8.46, 3.58], [7.94, 6.2, 4.79], [5.67, 5.07, 5.46], [5.67, 7.35, 6.77], [7.94, 6.21, 7.47], [7.93, 8.48, 8.79], [5.66, 7.36, 9.44], [5.65, 5.11, 10.63], [7.88, 8.48, 11.5], [8.02, 6.25, 12.83], [5.67, 5.03, 13.02], [5.69, 5.01, 15.24], [8.02, 6.24, 15.42], [7.96, 8.46, 16.83], [5.69, 5.09, 17.64], [5.69, 7.36, 18.81], [7.95, 8.47, 19.49], [7.96, 6.2, 20.8], [5.69, 7.34, 21.49], [5.68, 5.06, 22.8], [7.96, 6.2, 23.47], [7.95, 8.46, 24.69], [5.68, 5.06, 25.48], [10.22, 5.06, 2.8], [12.48, 8.46, 3.58], [12.48, 6.2, 4.79], [10.21, 5.06, 5.48], [10.21, 7.34, 6.77], [12.48, 6.2, 7.47], [12.48, 8.48, 8.78], [10.2, 7.32, 9.44], [10.2, 5.09, 10.82], [12.52, 8.46, 11.44], [12.41, 6.26, 12.83], [10.23, 5.0, 14.52], [12.46, 6.28, 15.41], [12.53, 8.46, 16.83], [10.24, 5.07, 17.48], [10.24, 7.31, 18.82], [12.51, 8.47, 19.49], [12.5, 6.2, 20.8], [10.23, 7.33, 21.49], [10.23, 5.06, 22.79], [12.5, 6.2, 23.47], [12.5, 8.46, 24.69], [10.22, 5.06, 25.47], [0.32, 1.41, 13.6]]}, "run_times": ["search for forms and paths on the learned potential PET-MAD (167 atoms): 7,442 s on 16 vCPUs (AMD EPYC).", "r²SCAN relaxations of forms, paths and saddles in the DFT code, 85 runs (80 to 167 atoms): 33 to 1,892 s each on 8 vCPUs (AMD EPYC, AMD EPYC 9755, Intel Xeon, Intel Xeon 6975P-C, Intel Xeon Platinum 8259CL, Intel Xeon Platinum 8488C).", "search for forms and paths on the learned potential PET-MAD, 25 runs (80 to 167 atoms): 2 to 3,358 s each on 8 vCPUs (AMD EPYC, Intel Xeon).", "r²SCAN single point, with a search for lower electronic states, in the DFT code, 14 runs (167 atoms): 35 to 56 s each on one H100.", "PBEsol stresses of the perfect crystal, for its lattice, in the DFT code (3 atoms): 22 s on 16 vCPUs (AMD EPYC).", "PBEsol single point, with a search for lower electronic states, in the DFT code, 5 runs (167 atoms): 23 to 25 s each on one H100.", "RPBE stresses of the perfect crystal, for its lattice, in the DFT code (3 atoms): 25 s on 16 vCPUs (AMD EPYC).", "RPBE single point, with a search for lower electronic states, in the DFT code, 5 runs (167 atoms): 22 to 41 s each on one H100.", "r²SCAN single point, with a search for lower electronic states, in the DFT code (168 atoms): 713 s on 16 vCPUs (Intel Xeon).", "PBEsol single point, with a search for lower electronic states, in the DFT code (168 atoms): 290 s on 16 vCPUs (AMD EPYC 9R45).", "RPBE single point, with a search for lower electronic states, in the DFT code (168 atoms): 879 s on 16 vCPUs (Intel Xeon).", "r²SCAN single point, with a search for lower electronic states, in the DFT code, 7 runs (80 to 81 atoms): 251 to 371 s each on 8 vCPUs (AMD EPYC 9755, Intel Xeon).", "PBEsol single point, with a search for lower electronic states, in the DFT code, 3 runs (80 to 81 atoms): 135 to 182 s each on 8 vCPUs (AMD EPYC, AMD EPYC 9755).", "RPBE single point, with a search for lower electronic states, in the DFT code, 3 runs (80 to 81 atoms): 153 to 154 s each on 8 vCPUs (AMD EPYC, AMD EPYC 9755)."]}